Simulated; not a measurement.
{"formula": "YSi3N5", "space_group": "P2_12_12_1", "property": "elastic stiffness", "method": {"name": "r²SCAN, from the stresses under strains of about 1% with the atoms relaxed, at 0 K", "program": "dft", "known_error": "In our tests of r²SCAN on semiconductors and insulators without moments, the bulk modulus was typically 6% from the measured one (167 crystals), and the shear modulus 4%, mostly too high (57)."}, "notes": ["The constants are the independent ones, in Voigt's notation, with x along a and y in the plane of a and b.", "The first three moduli are a polycrystal's, as Hill's means of Reuss's and Voigt's bounds, and they give the sound speeds and the Debye temperature. The hydrostatic bulk modulus is a single crystal's, in the limit of zero pressure. The minimum conductivity is Cahill's estimate of what vibrations alone would carry in the same solid fully disordered, at high temperature, and isn't the crystal's.", "An elastically stable crystal can still have unstable vibrations.", "The remaining notes are on the crystal's structure and ground state.", "The gap in r²SCAN is typically 20 to 30% too narrow, by our tests."], "values": {"bulk_modulus_GPa": 170, "shear_modulus_GPa": 104, "young_modulus_GPa": 258, "poisson_ratio": 0.25, "elastically_stable": true, "elastic_constants_GPa": {"C11": 345, "C12": 103, "C13": 93.0, "C22": 347, "C23": 107, "C33": 248, "C44": 98.4, "C55": 98.4, "C66": 113}, "density_g_per_cm3": 3.97, "hydrostatic_bulk_modulus_GPa": 167, "bulk_modulus_bounds_GPa": [167, 172], "shear_modulus_bounds_GPa": [103, 105], "universal_anisotropy_index": 0.11, "bulk_over_shear_modulus": 1.64, "young_moduli_along_x_y_z_GPa": [297, 289, 203], "linear_compressibilities_along_x_y_z_per_TPa": [1.7, 1.54, 2.73], "longitudinal_sound_speed_km_per_s": 8.81, "transverse_sound_speed_km_per_s": 5.11, "mean_sound_speed_km_per_s": 5.67, "debye_temperature_K": 752, "minimum_lattice_thermal_conductivity_W_per_m_K": 2.1}, "structure": {"cell": {"a": 4.715, "b": 7.74, "c": 11.158}, "sites": [["Y", "4a", 0.0034, 0.0536, 0.3201], ["Si", "4a", 0.0039, 0.7914, 0.5824], ["Si", "4a", 0.0318, 0.6626, 0.8354], ["Si", "4a", 0.0412, 0.9634, 0.0399], ["N", "4a", 0.0782, 0.8431, 0.9163], ["N", "4a", 0.1812, 0.8819, 0.1693], ["N", "4a", 0.183, 0.7045, 0.6994], ["N", "4a", 0.2048, 0.4782, 0.9002], ["N", "4a", 0.2275, 0.1452, 0.9839]], "relaxed_in": "r²SCAN", "starting_structure": "a guess, made by putting other elements into another crystal's structure, and relaxing or resizing it with learned potentials"}, "ground_state": {"method": "r²SCAN", "program": "dft", "energy_above_hull_meV_per_atom": 31, "magnetic_order": "none"}, "run_times": {"this_property": ["r²SCAN relaxation in a fixed cell for the elastic constants, 7 runs (36 atoms, 48 k-points): from 18 s (3 steps) to 48 s (6 steps) on 16 vCPUs (AMD EPYC), summing to 4.5 min."]}}